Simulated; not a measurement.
{"series": "Selective deposition: Ru(EtCp)(dmpd) [(2,4-dimethylpentadienyl)(ethylcyclopentadienyl)ruthenium] on a layer of Hacac [acetylacetone (enol)] on each surface", "what_changes": "the surface", "about": "These values are gathered from the members' own records, and the series may have further members that aren't given here. A pair of members is compared in the methods that have both. The methods disagree on it if two put it in opposite orders, each by more than any stated margin, and it's otherwise too close to tell if one is within that margin. Signs are counted likewise. A percentage is null where the mean size is within the margin. Agreement between methods doesn't show that they're right.", "quantities": [{"quantity": "the whole precursor's adsorption energy on the full layer, in eV", "methods_and_checks": ["Plane-wave PAW DFT on slabs in the DFT code. Learned potentials proposed the structures, r²SCAN+rVV10 converged them, and any other method is a single point on those. Energies have no zero-point terms. Each member has the fastest of its searched reactions, by transition-state theory at 250 °C and 10 Pa, so the sort can change along the series. A product can fall back until its by-product leaves, or until a further step uses it up, which is assumed to take a second. An H atom that splits off an arriving molecule on a metal is assumed not to return. The layer is one packing in a small periodic cell, on an ideal slab, and a missing molecule repeats in every cell. A real layer has a range of gaps, and boundaries and dirt, and can spread aside to make room. A co-reactant can also change it, as by hydrolysing a silane's remaining ligands. So these numbers don't say whether a real film grows. No barrier in a layer has been checked against a measurement. Forty cases on layers were searched again, from another seed and with twice the effort. In r²SCAN+rVV10, 76 bound states moved by 0.06 eV on average (5% of the binding), and three were lower by 0.2 to 0.9 eV. 126 reactions' tops moved by 0.15 eV (13% of their mean distance from the gas's level): 12 were lower by 0.2 to 1.3 eV, and 14 higher by 0.2 to 1.0. So the fastest rate at 250 °C moved over a hundredfold on 17 of 75 faces. Both searches share their potentials and their rules for sites, and can miss the same path. These are calculated steps on ideal slabs, and no forecast of whether or where a film grows, even where the methods agree. A rule that we built on such steps called 22 of 50 published cases of selective deposition rightly (44%), where always saying “no selectivity” gets 25."], "members": [{"member": "bare Cu(111)", "r²SCAN+rVV10": -0.72, "rev-vdW-DF2": -0.56, "optB88-vdW": -0.81}, {"member": "bare Ru(0001)", "r²SCAN+rVV10": -0.98, "rev-vdW-DF2": -0.86, "optB88-vdW": -1.17}]}, {"quantity": "the energy of the fastest reaction's top on the full layer, from the reactants, in eV"}, {"quantity": "the whole precursor's adsorption energy on the layer with one molecule missing, in eV", "methods_and_checks": ["Plane-wave PAW DFT on slabs in the DFT code. Learned potentials proposed the structures, r²SCAN+rVV10 converged them, and any other method is a single point on those. Energies have no zero-point terms. Each member has the fastest of its searched reactions, by transition-state theory at 250 °C and 10 Pa, so the sort can change along the series. A product can fall back until its by-product leaves, or until a further step uses it up, which is assumed to take a second. An H atom that splits off an arriving molecule on a metal is assumed not to return. The layer is one packing in a small periodic cell, on an ideal slab, and a missing molecule repeats in every cell. A real layer has a range of gaps, and boundaries and dirt, and can spread aside to make room. A co-reactant can also change it, as by hydrolysing a silane's remaining ligands. So these numbers don't say whether a real film grows. No barrier in a layer has been checked against a measurement. Forty cases on layers were searched again, from another seed and with twice the effort. In r²SCAN+rVV10, 76 bound states moved by 0.06 eV on average (5% of the binding), and three were lower by 0.2 to 0.9 eV. 126 reactions' tops moved by 0.15 eV (13% of their mean distance from the gas's level): 12 were lower by 0.2 to 1.3 eV, and 14 higher by 0.2 to 1.0. So the fastest rate at 250 °C moved over a hundredfold on 17 of 75 faces. Both searches share their potentials and their rules for sites, and can miss the same path. These are calculated steps on ideal slabs, and no forecast of whether or where a film grows, even where the methods agree. A rule that we built on such steps called 22 of 50 published cases of selective deposition rightly (44%), where always saying “no selectivity” gets 25."], "members": [{"member": "bare Cu(111)", "r²SCAN+rVV10": -1.15, "rev-vdW-DF2": -0.93, "optB88-vdW": -1.31}, {"member": "bare Ru(0001)", "r²SCAN+rVV10": -1.09, "rev-vdW-DF2": -0.88, "optB88-vdW": -1.17}]}, {"quantity": "the energy of the fastest reaction's top on the layer with one molecule missing, from the reactants, in eV"}]}